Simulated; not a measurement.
{"formula": "Cs2W2O7", "space_group": "P2_1/c", "property": "Bader charges", "method": {"name": "r²SCAN, with Bader's analysis of the density", "program": "our DFT code", "known_error": "In our tests on over 100 crystals, our DFT code's and VASP's mean charges of an element differed by 0.01 e in the median, and by about 0.3 e at most, in perchlorates, where our DFT code's match a calculation with all the electrons."}, "notes": ["Sites are numbered by element in the order of the structure's list, and are given only where an element's atoms differ by 0.05 e or more.", "A Bader charge is not an oxidation state: in a salt it's usually smaller, and in an alloy it also counts how the atoms share the space.", "Our own script averages the atoms' charges, and gives any maximum of the density on a bond between two like atoms of a non-metal or metalloid to those atoms.", "The values leave out spin–orbit coupling.", "The remaining notes are on the crystal's structure and ground state.", "In a wide-gap oxide of Ti, V, Nb, Ta, Mo or W, the gap in r²SCAN is typically 0 to 15% below the measured edge of absorption, by our tests."], "structure": {"cell": {"a": 4.033, "b": 15.299, "c": 6.077, "beta": 90.42}, "sites": [["Cs", "4e", 0.485, 0.1734, 0.1813], ["W", "4e", 0.0661, 0.5563, 0.7836], ["O", "2a", 0, 0, 0], ["O", "4e", 0.009, 0.5712, 0.0874], ["O", "4e", 0.0049, 0.6663, 0.7037], ["O", "4e", 0.4942, 0.0494, 0.7235]], "relaxed_in": "r²SCAN", "starting_structure": "a guess, made by putting other elements into another crystal's structure, and relaxing or resizing it with learned potentials"}, "values": {"mean_charges_e": {"Cs": 0.89, "W": 3.08, "O": -1.14}, "charges_of_unlike_sites_e": {"O1": -1.2, "O2": -1.19, "O3": -1.09, "O4": -1.1}, "mean_basin_volumes_Å3": {"Cs": 32.7, "W": 9.2, "O": 14.8}}, "ground_state": {"method": "r²SCAN", "program": "our DFT code", "energy_above_hull_meV_per_atom": 12, "magnetic_order": "none"}, "run_times": {"this_property": ["Our DFT code, r²SCAN single point with Bader charges (22 atoms, 100 k-points): 8 s on 16 vCPUs (AMD EPYC)."]}}